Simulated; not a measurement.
{"series": "The size of Ga on a site of Zn in crystals with a gap, at the charge +1", "what_changes": "the host", "about": "These values are gathered from the members' own records, and the series may have further members that aren't given here. A pair of members is compared in the methods that have both. The methods disagree on it if two put it in opposite orders, each by more than any stated margin, and it's otherwise too close to tell if one is within that margin. Signs are counted likewise. A percentage is null where the mean size is within the margin. Agreement between methods doesn't show that they're right.", "quantities": [{"quantity": "the relaxation volume with the Fermi level tied to the conduction band's edge, in Å³", "methods_and_checks": ["Plane-wave PAW DFT, from supercells' stresses, with each method on its own lattice. Against measurements, and as a share of their mean size, HSE06 missed the volumes of 12 dopants in Si, Ge, GaAs and diamond by 20% on average, the pressure shifts of 16 levels in Si, Ge, GaAs and InP by 19%, and the traceless dipoles of 6 defects in Si and diamond by 26%, with every clear sign right. Most of those levels' shifts are largely the band's own. No other host was checked, and so no oxide or nitride."], "members": [{"member": "crystalline InGaZnO4 with Ga and Zn ordered", "HSE06": 4.0, "DD-r²SCAN": 3.9, "r²SCAN": 3.8}, {"member": "wurtzite ZnO", "HSE06": 3.5, "DD-r²SCAN": 3.4, "r²SCAN": 3.2}], "agreement": {"margin": 0.7, "all methods": {"on_each_member's_sign": {"agree": 2, "disagree": 0}, "on_each_pair's_order": {"agree": 0, "disagree": 0, "too_close_to_tell": 1}}, "DD-r²SCAN against HSE06": {"on_each_member's_sign": {"agree": 2, "disagree": 0}, "on_each_pair's_order": {"agree": 0, "disagree": 0, "too_close_to_tell": 1}, "mean_difference": -0.1, "mean_absolute_difference_as_percent_of_the_mean_size": 2.7, "mean_absolute_difference_in_changes_between_members_as_percent_of_their_mean_size": null}, "r²SCAN against HSE06": {"on_each_member's_sign": {"agree": 2, "disagree": 0}, "on_each_pair's_order": {"agree": 0, "disagree": 0, "too_close_to_tell": 1}, "mean_difference": -0.25, "mean_absolute_difference_as_percent_of_the_mean_size": 6.7, "mean_absolute_difference_in_changes_between_members_as_percent_of_their_mean_size": null}}}]}